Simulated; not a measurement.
{"material": "Pm-3m RbMnF₃(100) on Fm-3m GeTe(100)", "family": "junctions of semiconductors and insulators", "design": {"substrate": "GeTe Fm-3m", "film": "RbMnF3", "fit": 1}, "method": "One abrupt interface between two stoichiometric slabs in vacuum, at 0 K, with the film strained to the substrate. Indices are on the axes of each space group's standard setting. Each crystal was relaxed beforehand in r²SCAN+rVV10 in VASP. The learned potential PET-MAD ranked its faces and endings, and with D3 chose the arrangement, and but for magnetic metals and some other magnets set the film's thinning and inner displacements and each slab's far face, which DFT holds as they are. r²SCAN+rVV10 in our DFT code (PAW, 480 eV, dipole correction) relaxed up to 6 Å on each side of the interface, and the same atoms of each slab alone, for up to three pairs of endings. The values are those of the pair with the highest work of separation less the cost of its two cuts, which is the potential's less what the bare slabs gain in DFT. Band edges are those of the unstrained bulk crystals in HSE06, plus any spin–orbit shift from r²SCAN in VASP, lined up by the atoms' potentials in each slab's middle, and followed to the interface along any field there.", "check_against_measurements": {"summary": "The valence offsets were compared with published measurements on 103 pairs, whatever face was measured, and the conduction offsets on 40, many of them derived from measured gaps. They were 0.91 and 0.93 eV off (root mean square). Half of the valence offsets were within 0.38 eV, but 19 missed by over 1 eV, and the worst by 3.9 eV. Sorted afterwards, those with a face that is said to be made neutral by a partly filled plane, or with a warning of a field, did no better than predicting no change, and those with a gap of over 6 eV were about 1.2 eV off. The work and the dipole are unchecked. About a fifth of the library was added after this comparison: most of its magnets, ordered alloys and semimetals, every crystal of over 24 atoms, and those with Pr, Nd or a noble gas.", "properties": {"valence offset": {"bar": "missed, with a mean error in a change of 0.92 eV, against a bar of 0.35 and 1.76 for predicting no change", "least_change_taken_as_resolved": "0.95 eV"}, "conduction offset": {"bar": "missed, with a mean error in a change of 0.70 eV, against a bar of 0.35 and 1.42 for predicting no change", "least_change_taken_as_resolved": "0.95 eV"}}}, "known_limit": "Our DFT code often warns that a k-mesh, which is shifted off Γ, lacks the crystal's symmetry. For 107 bulk crystals with that warning, the HSE06 gaps were within 0.1 eV of VASP's. Its effect on the slabs is untested.", "warnings": ["Spin–orbit coupling may close or invert GeTe's gap, which these edges don't allow for, so they may be out by a few tenths of an eV.", "HSE06 can miss a magnet's gap by over 1 eV. It makes those of iron(III)'s and chromium(III)'s oxides too wide, and those of manganese(II)'s compounds too narrow.", "Nothing tests how far the two crystals would react in time, or whether this interface could be grown. Other faces, endings or oxygen contents can give very different values."], "caution": "Some of these results are doubtful; see the notes after them.", "substrate": {"formula": "GeTe", "space_group": "Fm-3m", "lattice_lengths_A": [5.945, 5.945, 5.945], "face": "(100)", "cells_in_the_ending": 1, "outer_planes_before_relaxing": "GeTe, GeTe at 3.0 Å", "on_the_relaxed_bare_face": "each element's outermost atom lies at a depth of 0.0 Å for Te and 0.2 Å for Ge", "hse06_gap_eV": 0.28, "r2scan_rvv10_gap_without_spin_orbit_coupling_eV": 0.12, "spin_orbit_coupling_included": true, "bare_ionisation_energy_eV": 4.32, "bare_electron_affinity_eV": 4.04}, "film": {"formula": "RbMnF3", "space_group": "Pm-3m", "lattice_lengths_A": [4.2, 4.2, 4.2], "face": "(100)", "cells_in_the_ending": 1, "outer_planes_before_relaxing": "Mn₂F₄, Rb₂F₂ at 2.1 Å", "on_the_relaxed_bare_face": "each element's outermost atom lies at a depth of 0.0 Å for F, 0.0 Å for Mn and 2.1 Å for Rb", "space_group_note": "The group is that without the spins. The cell was relaxed in a magnetic order of lower symmetry.", "note": "The lattice lengths are the unstrained crystal's, and the bare levels the strained film's.", "hse06_gap_eV": 5.49, "r2scan_rvv10_gap_without_spin_orbit_coupling_eV": 3.63, "spin_orbit_coupling_included": false, "bare_ionisation_energy_eV": 6.27, "bare_electron_affinity_eV": 0.78}, "fit": "1 cell of RbMnF₃(100) on 2 of GeTe(100), with [01-1] along [001], in 35.3 Å² and 82 atoms; the film is strained by +0.1% and +0.1% in the plane and +0.2% along its normal", "values": {"valence_offset_eV": -1.49, "conduction_offset_eV": 3.72, "work_of_separation_J_per_m2": 0.54, "shortest_distance_across_A": 2.9, "interface_dipole_eV": 0.46, "alignment": "straddling (type I), with the lower conduction edge in GeTe and the higher valence edge in GeTe"}, "standard_errors": {}, "definitions": {"valence_offset_eV": "The film's valence edge less the substrate's.", "conduction_offset_eV": "The film's conduction edge less the substrate's.", "work_of_separation_J_per_m2": "The energy to part the interface into two relaxed slabs, with the film still strained.", "shortest_distance_across_A": "The shortest distance between an atom of the substrate and one of the film.", "interface_dipole_eV": "How far joining raises the film's levels against the substrate's, from where a common vacuum level puts them."}, "search": ["the learned potential PET-MAD, with D3's dispersion, relaxed 32 placings of 2 pairs of endings, and has a work of separation of 0.55 J/m² for this one", "GeTe ends, before relaxing and in one cell of its face, in GeTe, GeTe at 3.0 Å", "RbMnF₃ ends, before relaxing and in one cell of its face, in Mn₂F₄, Rb₂F₂ at 2.1 Å", "the potential has no spin, and was given Zn in place of Mn"], "other_endings": ["in the same DFT with RbMnF₃ ending in Rb₂F₂, Mn₂F₄ at 2.1 Å, which ranks 0.42 J/m² behind: valence offset −1.42 eV, conduction offset +3.79 eV, dipole −0.89 eV and work of separation 0.30 J/m², with a bare ionisation energy of 4.84 eV for RbMnF₃ and F–Ge nearest across (its joined cell's furthest atom, of Ge, moved 0.22 Å; less sure, for a field in a slab)"], "bonding": "shortest distance across 2.90 Å (Mn–Te, the film's atom first); contacts within 1.17 times their covalent radii and 0.7 Å of both atoms' shortest: Mn–Te 5.7 per nm² at 2.90 Å", "magnetism": ["bulk RbMnF₃ is antiferromagnetic, with 4.6 µB on Mn, which came lowest from 4 collinear starts in VASP's r²SCAN before it was relaxed, by 14 meV for each magnetic atom; longer and non-collinear orders weren't tried, and the real crystal's may differ", "in our DFT code's spheres, which differ from VASP's, its magnetic atoms nearest the interface have 4.1 µB on Mn, against 4.1 µB on Mn at the bare face; inside the slab they have 4.1 to 4.2 µB on Mn", "RbMnF₃'s cells are counted as magnetic ones, and its slab's moments needn't cancel", "RbMnF₃'s edges leave out spin–orbit coupling", "with spins started as in the bulk, the joined cell has 0.0 µB, and its parts 0.0"], "moments_of_the_structures_atoms_bohr_magnetons": [0.0, 0.0, -0.0, 0.0, 0.0, 0.0, -0.0, 0.0, -0.0, 0.0, 0.0, 0.0, -0.02, -0.0, 0.0, 0.01, -0.0, -0.0, 0.0, -0.0, -0.0, -0.0, 0.0, -0.0, 0.0, -0.0, -0.0, -0.0, 0.02, 0.0, -0.0, -0.01, 0.0, 0.05, 0.0, -0.05, 4.02, 0.0, -0.0, -4.02, -0.0, 0.0, -0.0, 0.01, -0.0, -0.01, 4.09, -0.0, -0.0, -4.09, 0.0, 0.0, 0.0, 0.0, 0.0, -0.0, 4.2, -0.0, -0.0, -4.2, 0.0, 0.0, -0.0, -0.0, 0.0, 0.0, 4.19, -0.0, 0.0, -4.19, -0.0, 0.0, -0.0, 0.01, 0.0, -0.01, 4.09, -0.0, -0.0, -4.09, 0.0, 0.0], "structure": {"cell_A": [[4.204, 4.204, 0.0], [-4.204, 4.204, 0.0], [0.0, 0.0, 56.0]], "symbols": "Ge Te Ge Te Ge Te Ge Te Ge Te Ge Te Ge Te Ge Te Ge Te Ge Te Ge Te Ge Te Ge Te Ge Te Ge Te Ge Te Rb F Rb F Mn F F Mn F F Rb F Rb F Mn F F Mn F F Rb F Rb F Mn F F Mn F F Rb F Rb F Mn F F Mn F F Rb F Rb F Mn F F Mn F F", "substrate_atoms": 32, "positions_from_the_learned_potential_A": [[2.1, 2.27, 7.26], [0.0, 8.29, 7.09], [-0.0, 0.09, 9.92], [-2.1, 6.2, 10.04], [2.1, 2.1, 13.06], [0.0, 0.0, 13.06], [0.0, 0.0, 16.03], [2.1, 2.1, 16.03], [2.1, 2.1, 19.01], [0.0, 0.0, 19.01], [0.0, 0.0, 21.98], [2.1, 2.1, 21.98], [2.01, 2.1, 25.02], [-4.08, 4.2, 25.03], [4.1, 4.21, 27.86], [-1.92, 6.31, 27.87], [-2.1, 2.27, 7.26], [0.0, 4.08, 7.09], [-0.0, 4.3, 9.92], [2.1, 6.2, 10.04], [2.1, 6.31, 13.06], [0.0, 4.2, 13.06], [-0.0, 4.2, 16.03], [2.1, 6.31, 16.03], [2.1, 6.31, 19.01], [-0.0, 4.2, 19.01], [-0.0, 4.2, 21.98], [2.1, 6.31, 21.98], [2.01, 6.3, 25.02], [0.13, 4.2, 25.03], [-0.1, 4.21, 27.86], [-1.92, 2.11, 27.87], [-4.12, 4.21, 48.86], [-2.01, 2.11, 48.91], [0.09, 4.21, 48.86], [-2.01, 6.31, 48.91], [-2.01, 2.11, 46.96], [2.19, 4.21, 46.93], [0.09, 2.11, 46.93], [-2.01, 6.31, 46.96], [-2.01, 4.21, 46.93], [0.09, 6.31, 46.93], [0.09, 4.21, 44.91], [-2.01, 6.31, 44.94], [-4.11, 4.21, 44.91], [-2.01, 2.11, 44.94], [-2.01, 6.32, 42.94], [-2.01, 4.21, 42.94], [0.09, 6.32, 42.94], [-2.01, 2.11, 42.94], [2.19, 4.21, 42.94], [0.09, 2.11, 42.94], [-4.11, 4.21, 40.83], [-2.01, 2.11, 40.83], [0.09, 4.21, 40.83], [-2.01, 6.32, 40.83], [-2.01, 2.11, 38.73], [2.19, 4.21, 38.73], [0.09, 2.11, 38.73], [-2.01, 6.32, 38.73], [-2.01, 4.21, 38.73], [0.09, 6.32, 38.73], [0.09, 4.21, 36.63], [-2.01, 6.32, 36.63], [-4.11, 4.21, 36.63], [-2.01, 2.11, 36.63], [-2.01, 6.32, 34.64], [-2.02, 4.21, 34.62], [0.09, 6.31, 34.62], [-2.02, 2.11, 34.64], [2.19, 4.21, 34.62], [0.09, 2.11, 34.62], [-4.12, 4.21, 32.59], [-2.02, 2.11, 32.63], [0.08, 4.2, 32.6], [-2.02, 6.31, 32.63], [-2.04, 2.11, 30.65], [2.2, 4.22, 30.59], [0.09, 2.11, 30.6], [-2.04, 6.31, 30.65], [-2.01, 4.2, 30.59], [0.07, 6.31, 30.6]], "relaxed_positions_A": [[2.1, 2.27, 7.26], [0.0, 8.29, 7.09], [-0.0, 0.09, 9.92], [-2.1, 6.2, 10.04], [2.1, 2.1, 13.06], [0.0, 0.0, 13.06], [0.0, 0.0, 16.03], [2.1, 2.1, 16.03], [2.1, 2.1, 19.01], [0.0, 0.0, 19.01], [0.0, 0.0, 21.98], [2.1, 2.1, 21.98], [1.93, 2.1, 25.02], [-4.18, 4.19, 25.03], [4.0, 4.21, 27.83], [-2.05, 6.29, 27.87], [-2.1, 2.27, 7.26], [0.0, 4.08, 7.09], [-0.0, 4.3, 9.92], [2.1, 6.2, 10.04], [2.1, 6.31, 13.06], [0.0, 4.2, 13.06], [0.0, 4.2, 16.03], [2.1, 6.31, 16.03], [2.1, 6.31, 19.01], [0.0, 4.2, 19.01], [0.0, 4.2, 21.98], [2.1, 6.31, 21.98], [1.93, 6.31, 25.02], [0.02, 4.2, 25.03], [-0.2, 4.21, 27.83], [-2.05, 2.09, 27.87], [-4.15, 4.21, 49.26], [-2.05, 2.1, 49.32], [0.06, 4.21, 49.26], [-2.05, 6.31, 49.32], [-2.05, 2.11, 47.36], [2.16, 4.21, 47.34], [0.06, 2.1, 47.34], [-2.05, 6.31, 47.36], [-2.05, 4.21, 47.34], [0.06, 6.31, 47.34], [0.06, 4.21, 45.32], [-2.04, 6.31, 45.35], [-4.15, 4.21, 45.32], [-2.04, 2.1, 45.35], [-2.04, 6.31, 43.34], [-2.04, 4.21, 43.34], [0.06, 6.31, 43.34], [-2.04, 2.11, 43.34], [2.16, 4.21, 43.34], [0.06, 2.11, 43.34], [-4.14, 4.21, 41.24], [-2.04, 2.11, 41.24], [0.06, 4.21, 41.24], [-2.04, 6.31, 41.24], [-2.04, 2.11, 39.13], [2.16, 4.21, 39.13], [0.06, 2.11, 39.13], [-2.04, 6.31, 39.13], [-2.04, 4.21, 39.13], [0.06, 6.31, 39.13], [0.06, 4.21, 37.03], [-2.04, 6.31, 37.03], [-4.14, 4.21, 37.03], [-2.04, 2.11, 37.03], [-2.05, 6.31, 34.93], [-2.04, 4.21, 34.94], [0.06, 6.31, 34.94], [-2.05, 2.11, 34.93], [2.16, 4.21, 34.94], [0.06, 2.11, 34.94], [-4.15, 4.21, 32.8], [-2.05, 2.11, 32.83], [0.05, 4.21, 32.8], [-2.05, 6.31, 32.83], [-2.06, 2.11, 30.77], [2.16, 4.21, 30.78], [0.04, 2.1, 30.79], [-2.06, 6.31, 30.77], [-2.04, 4.2, 30.78], [0.04, 6.31, 30.79]], "largest_force_eV_per_A": 0.036}, "notes_on_the_results": {"warnings": ["The slab of RbMnF₃ carries a field, by which its levels are put 0.30 eV higher at the interface than in its middle. The values are less sure for that."]}, "run_times": ["structure search with the learned potential PET-MAD and D3 (82 atoms): 162 s on 16 vCPUs (AMD EPYC).", "r²SCAN+rVV10 potentials and edges of a bulk crystal in our DFT code, 2 runs (2 to 10 atoms): 3 to 14 s each on 16 vCPUs (AMD EPYC, Intel Xeon).", "HSE06 band edges of a bulk crystal in our DFT code, 2 runs (2 to 10 atoms): 5 to 15 s each on 16 vCPUs (AMD EPYC).", "r²SCAN+rVV10 relaxation of a slab in our DFT code, 5 runs (32 to 82 atoms): 66 to 3,771 s each on 16 vCPUs (AMD EPYC, Intel Xeon).", "r²SCAN+rVV10 single point of a slab in our DFT code, 5 runs (32 to 82 atoms): 20 to 475 s each on 16 vCPUs (AMD EPYC, Intel Xeon)."]}